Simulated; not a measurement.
{"formula": "PbZr4(PO4)6", "space_group": "R-3", "property": "orbital make-up of the electronic states", "method": {"name": "r²SCAN, with Löwdin's projections of the states", "program": "our DFT code", "known_error": "In our tests on 61 crystals, our DFT code and VASP agreed within 0.05 eV on a centre and 1 point on a share nine times in ten, but another choice of orbitals often changes a share by 10 to 60% of itself, and typically moves a centre by 0.1 eV, or by 0.3 for an early metal's d and 0.7 for a metal's p."}, "notes": ["Our DFT code projects the states on free atoms' orbitals, made orthogonal by Löwdin's method, and our own script averages over energy, so counts and shares are approximate.", "A shell's centre is the mean energy of the middle 80% of its filled states, over all its element's atoms, and its marks are the means around their 10% and 90% points. Its count includes its share of the bonds, so a formally empty shell has one too.", "What a shell has below the lowest energy that is counted, as in the 2s bands of N, O and F, is left out, so its count can be short.", "Energies are from the valence-band top, and states are counted down to −12 eV, or −17 for Pb 6s. A shell may have gaps between its marks, so its centre is a mean and needn't be a level. Weight in a distant band can pull a mark far out, and the centre too.", "The shares of the highest filled and the lowest empty state are means over any states that are degenerate with them. Those within 0.3 eV can differ, since a flatter band nearby can outweigh that state.", "The rest of the states lies in shells that aren't named, such as most elements' outer s, or in no orbital, as between the atoms. Most metals' empty p shells aren't projected on, so their neighbours' counts and shares take in part of that weight.", "These states are calculated without spin–orbit coupling, which would split Pb 6p.", "The remaining notes are on the crystal's structure and ground state.", "The gap in r²SCAN is typically 20 to 30% too narrow, by our tests.", "With spin–orbit coupling a gap in r²SCAN is usually too narrow, so it needn't be nearer the real one than the gap without."], "values": {"filled_shells": {"Pb 6s": {"electrons_per_atom": 1.9, "centre_eV": -5.18, "lower_mark_eV": -7.8, "upper_mark_eV": -0.8}, "Pb 6p": {"electrons_per_atom": 0.7, "centre_eV": -3.26, "lower_mark_eV": -6.4, "upper_mark_eV": -1.3}, "Zr 4d": {"electrons_per_atom": 1.7, "centre_eV": -3.77, "lower_mark_eV": -7.2, "upper_mark_eV": -1.0}, "P 3p": {"electrons_per_atom": 1.0, "centre_eV": -4.89, "lower_mark_eV": -5.9, "upper_mark_eV": -2.3}, "O 2p": {"electrons_per_atom": 5.0, "centre_eV": -2.56, "lower_mark_eV": -6.0, "upper_mark_eV": -0.3}}, "shares_within_0.3_eV_of_the_valence_band_top_percent": {"O 2p": 98, "Zr 4d": 1, "Pb 6s": 1, "the rest": 1}, "shares_within_0.3_eV_of_the_conduction_band_bottom_percent": {"Pb 6p": 67, "Zr 4d": 21, "O 2p": 7, "P 3p": 1, "the rest": 5}, "shares_of_the_highest_filled_state_percent": {"O 2p": 99, "the rest": 1}, "shares_of_the_lowest_empty_state_percent": {"Pb 6p": 65, "Zr 4d": 23, "O 2p": 5, "P 3p": 1, "the rest": 6}}, "structure": {"cell": {"a": 8.753, "c": 23.51}, "sites": [["Pb", "3a", 0, 0, 0], ["Zr", "6c", 0, 0, 0.1498], ["Zr", "6c", 0, 0, 0.3558], ["P", "18f", 0.0076, 0.2898, 0.7476], ["O", "18f", 0.0003, 0.1817, 0.0888], ["O", "18f", 0.0059, 0.8101, 0.1973], ["O", "18f", 0.055, 0.2192, 0.4027], ["O", "18f", 0.064, 0.2175, 0.6976]], "relaxed_in": "r²SCAN", "starting_structure": "a guess, made by putting other elements into another crystal's structure, and relaxing or resizing it with learned potentials"}, "ground_state": {"method": "r²SCAN", "program": "our DFT code", "energy_above_hull_meV_per_atom": 0, "magnetic_order": "none"}, "run_times": {"this_property": ["Our DFT code, r²SCAN single point with density of states (35 atoms, 4×4×4 k-mesh, 8×8×8 k-mesh for the density of states): 93 s on 16 vCPUs (Intel Xeon)."]}}